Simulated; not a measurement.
{"subject": "Diffusion of N as an interstitial along the coincidence interface of RuAl(110) with Si-terminated 3C-SiC(111)", "series": ["Interstitials diffusing along the coincidence interface of RuAl(110) with Si-terminated 3C-SiC(111), in which the moving element changes", "Diffusion of N as an interstitial along interfaces of RuAl (CsCl type), in which the liner or cap changes"], "method": "Plane-wave PAW r²SCAN, at a cutoff of 510 eV, with no spin–orbit coupling, zero-point energy, tunnelling or entropy. The periodic cell has 316 sites and one defect, 12.3 Å from its images. Its size is fixed, as are the atoms at its second interface, 12.6 Å away through the RuAl and 10.4 Å on the other side. The perfect crystal's cell has 128 sites, and meshes that are about as dense. A learned potential proposed the defect's forms and the hops between them, some of several atoms at once, from 4.5 Å into the RuAl, where heights are negative, to 1.0 Å beyond the interface. The guest wasn't tried on the sites of the SiC or inside that, where it may lie lower. An optimiser of ours then relaxed on r²SCAN's forces the forms that might be lowest, and the forms and saddles of the lowest routes, aiming at 0.03 eV/Å, on 3 k-points and with a Gaussian smearing of 0.25 eV. Those runs had no spin. Hops in which atoms pass from site to site in a ring round the cell, or that take an antisite about half its width from the rest of the defect, were left out. Each relaxed hop was traced from end to end, in steps that move no atom by more than about 1 Å, so a short one may have no points but its ends and its top. No frequencies were calculated. Each energy is a single point on 15 k-points, with a search for lower electronic states, extrapolated from a smearing of 0.15 eV. There the program solves a few k-points and interpolates to the rest, and the search's trials take a coarser mesh. The other methods are such single points on r²SCAN's deciding structures, on 15 k-points, scaled to their own volume of RuAl: PBEsol (480 eV, lengths × 0.9975) and RPBE (480 eV, lengths × 1.0131). Lengths, charges and moments are r²SCAN's. A route is a chain of hops that carries N on without end, at least partly along the named direction, and its migration barrier is its highest point over that defect's lowest form. Each migration barrier counts from the lowest state in its own cell, so where the interface binds the mover it can have a higher one than the crystal and still carry more.", "known_errors": "In random cases without a gap, a second search, twice as hard and on another potential, changed the easiest direction's value by 0.03 eV on average (2% of the mean value), and by over 0.1 eV in 4 of 32, and the other direction's by 0.02 eV on average (1% of the mean value), and by over 0.1 eV in 3 of 32. In tests, mostly of metals' grain boundaries, a new search in a cell of about twice the area changed the easiest direction's value by 0.15 eV on average (8% of the mean value), and by over 0.1 eV in 7 of 12, and the other direction's by 0.13 eV on average (6% of the mean value), and by over 0.1 eV in 3 of 11. One ordered boundary or interface at 0 K isn't a real one, which is more disordered and has many routes.", "lab_check": "This sort missed its lab check, of activation energies along wires' interfaces. Differences between liners or caps were off by 0.39 eV, or 128% of their measured size. Real liners and caps are often amorphous, and ours are crystals.", "clean_interface": {"method": "r²SCAN", "surface_cells_of_wire_and_partner": [13, 20], "angle_between_their_shortest_lattice_vectors_deg": 16.1, "wire_strain_percent": 0, "partner_principal_strains_percent": [0.8, -1.3], "wire_thickness_A": 12.6, "partner_thickness_A": 10.4, "wire_atoms_in_a_full_layer": 26, "wire_atoms_added_at_the_interface": 0, "wires_outer_layers": [{"atoms": 26, "spacing_from_the_partners_first_layer_A": 2.27}], "pairs_across_the_interface": {"Al-C": {"shortest_A": 3.01}, "Al-Si": {"shortest_A": 2.57, "within_2.78_A": {"pairs_per_nm2": 5.5, "mean_A": 2.66}}, "Ru-C": {"shortest_A": 2.39, "within_2.66_A": {"pairs_per_nm2": 2.4, "mean_A": 2.45}}, "Ru-Si": {"shortest_A": 2.36, "within_3.08_A": {"pairs_per_nm2": 14.7, "mean_A": 2.55}}}, "work_of_separation_J_m2": 3.78, "work_of_parting_one_layer_within_the_wire_J_m2": 4.19, "found_by": "learned potentials' searches over translations and the number of the wire's formula units, with the lowest forms relaxed in r²SCAN. The orientation and termination were chosen, and the interface was kept sharp."}, "in_the_perfect_crystal": [{"defect": "N as an interstitial", "searched": {"PET-MAD": {"starts": 23, "forms": 2, "paths": 15}, "r²SCAN": {"forms": 2, "paths": 1}}, "forms": [{"form": "A", "N": {"neighbours_A": {"Al": [1.83, 1.83], "Ru": [2.1, 2.1, 2.1, 2.1]}, "next_atom_beyond_those_A": 3.36, "Voronoi_volume_A3": 8.0, "Bader_charge_e": -1.76}, "over_the_lowest_form_eV": {"r²SCAN": 0.0}}, {"form": "B", "N": {"neighbours_A": {"Ru": [1.79, 1.79], "Al": [2.21, 2.21, 2.21, 2.21]}, "next_atom_beyond_those_A": 3.33, "Voronoi_volume_A3": 8.7, "Bader_charge_e": -1.59}, "over_the_lowest_form_eV": {"r²SCAN": 1.58}}], "main_hops": [{"hop": 1, "between_forms": ["A", "B"], "atoms_that_move_A": [["N", 1.49]], "N_at_the_top": {"neighbours_A": {"Ru": [1.83, 1.83], "Al": [1.97, 1.97]}, "next_atom_beyond_those_A": 2.59, "Voronoi_volume_A3": 8.9, "Bader_charge_e": -1.58}, "top_over_its_two_ends_eV": {"r²SCAN": [1.97, 0.39]}, "top_over_the_lowest_form_eV": {"r²SCAN": 1.97}}], "lowest_route_in_any_direction": {"hops_in_a_repeat": 2, "repeat_A": 2.98, "highest_hop": 1, "migration_barrier_eV": {"r²SCAN": 1.97, "PBEsol": 1.8, "RPBE": 1.64}}}], "at_the_interface": [{"defect": "N as an interstitial", "searched": {"PET-MAD": {"starts": 224, "forms": 73, "paths": 555}, "r²SCAN": {"forms": 17, "paths": 16, "further_tops_looked_at": 6}}, "forms": [{"form": "A", "N": {"height_A": -0.29, "neighbours_A": {"Si": [1.68], "Al": [1.79], "Ru": [2.03, 2.06]}, "next_atom_beyond_those_A": 2.69, "Voronoi_volume_A3": 10.1, "Bader_charge_e": -1.88, "moment_muB": 0.0}, "over_the_lowest_form_eV": {"r²SCAN": 0.0}}, {"form": "B", "N": {"height_A": -0.34, "neighbours_A": {"Si": [1.72], "Al": [1.83, 1.95]}, "next_atom_beyond_those_A": 2.2, "Voronoi_volume_A3": 9.5, "Bader_charge_e": -2.14, "moment_muB": -0.0}, "over_the_lowest_form_eV": {"r²SCAN": 0.03}}, {"form": "C", "N": {"height_A": -0.28, "neighbours_A": {"Si": [1.71], "Al": [1.8], "Ru": [2.03, 2.08]}, "next_atom_beyond_those_A": 2.72, "Voronoi_volume_A3": 10.3, "Bader_charge_e": -1.87, "moment_muB": -0.0}, "over_the_lowest_form_eV": {"r²SCAN": 0.22}}, {"form": "D", "N": {"height_A": -0.27, "neighbours_A": {"Si": [1.72], "Al": [1.76], "Ru": [2.04, 2.07]}, "next_atom_beyond_those_A": 2.52, "Voronoi_volume_A3": 10.0, "Bader_charge_e": -1.86, "moment_muB": -0.0}, "over_the_lowest_form_eV": {"r²SCAN": 0.38}}, {"form": "E", "N": {"height_A": -0.3, "neighbours_A": {"Si": [1.73], "Al": [1.83], "Ru": [1.96, 2.09]}, "next_atom_beyond_those_A": 2.7, "Voronoi_volume_A3": 10.1, "Bader_charge_e": -1.83, "moment_muB": 0.0}, "over_the_lowest_form_eV": {"r²SCAN": 0.53}}, {"form": "F", "N": {"height_A": -0.26, "neighbours_A": {"Si": [1.72], "Al": [1.78], "Ru": [2.01, 2.11]}, "next_atom_beyond_those_A": 2.59, "Voronoi_volume_A3": 9.8, "Bader_charge_e": -1.89, "moment_muB": -0.0}, "over_the_lowest_form_eV": {"r²SCAN": 0.61}}, {"form": "G", "N": {"height_A": -0.28, "neighbours_A": {"Si": [1.7], "Al": [1.78], "Ru": [2.03, 2.07]}, "next_atom_beyond_those_A": 2.64, "Voronoi_volume_A3": 10.0, "Bader_charge_e": -1.87, "moment_muB": -0.0}, "over_the_lowest_form_eV": {"r²SCAN": 0.66}}, {"form": "H", "N": {"height_A": -0.32, "neighbours_A": {"Si": [1.76], "Al": [1.88, 1.96], "Ru": [2.08]}, "next_atom_beyond_those_A": 2.48, "Voronoi_volume_A3": 9.5, "Bader_charge_e": -2.08, "moment_muB": -0.0}, "over_the_lowest_form_eV": {"r²SCAN": 1.29}}, {"form": "I", "N": {"height_A": -0.31, "neighbours_A": {"Si": [1.75], "Al": [1.87], "Ru": [1.89, 2.13]}, "next_atom_beyond_those_A": 2.51, "Voronoi_volume_A3": 10.0, "Bader_charge_e": -1.78, "moment_muB": -0.0}, "over_the_lowest_form_eV": {"r²SCAN": 1.49}}], "main_hops": [{"hop": 1, "between_forms": ["D", "E"], "atoms_that_move_A": [["N", 2.22]], "N_at_the_top": {"height_A": -0.21, "neighbours_A": {"Si": [1.8], "Ru": [1.84, 2.02], "Al": [2.18]}, "next_atom_beyond_those_A": 2.43, "Voronoi_volume_A3": 10.0, "Bader_charge_e": -1.59, "moment_muB": 0.0}, "top_over_its_two_ends_eV": {"r²SCAN": [1.76, 1.61]}, "top_over_the_lowest_form_eV": {"r²SCAN": 2.15}}, {"hop": 2, "between_forms": ["H", "I"], "atoms_that_move_A": [["N", 2.11]], "N_at_the_top": {"height_A": -0.24, "neighbours_A": {"Si": [1.75], "Al": [1.86, 2.01], "Ru": [1.99]}, "next_atom_beyond_those_A": 2.56, "Voronoi_volume_A3": 9.4, "Bader_charge_e": -2.09, "moment_muB": 0.0}, "top_over_its_two_ends_eV": {"r²SCAN": [0.88, 0.69]}, "top_over_the_lowest_form_eV": {"r²SCAN": 2.18}}, {"hop": 3, "between_forms": ["F", "B"], "atoms_that_move_A": [["N", 2.27]], "N_at_the_top": {"height_A": -0.03, "neighbours_A": {"Al": [1.82], "Si": [1.98, 1.99], "Ru": [2.03]}, "next_atom_beyond_those_A": 2.34, "Voronoi_volume_A3": 9.3, "Bader_charge_e": -1.96, "moment_muB": -0.0}, "top_over_its_two_ends_eV": {"r²SCAN": [1.67, 2.25]}, "top_over_the_lowest_form_eV": {"r²SCAN": 2.28}}, {"hop": 4, "between_forms": ["G", "C"], "atoms_that_move_A": [["N", 2.17]], "N_at_the_top": {"height_A": 0.08, "neighbours_A": {"Si": [1.85, 1.94], "Ru": [1.95, 2.01]}, "next_atom_beyond_those_A": 2.38, "Voronoi_volume_A3": 9.3, "Bader_charge_e": -1.78, "moment_muB": 0.0}, "top_over_its_two_ends_eV": {"r²SCAN": [1.82, 2.27]}, "top_over_the_lowest_form_eV": {"r²SCAN": 2.48}}], "lowest_route_along_[001]": {"hops_in_a_repeat": 12, "repeat_A": {"[001]": 5.97, "[1-10]": 12.66}, "highest_hop": 4, "migration_barrier_eV": {"r²SCAN": 2.48, "PBEsol": 2.16, "RPBE": 2.16}}, "lowest_route_along_[1-10]": {"hops_in_a_repeat": 12, "repeat_A": {"[001]": 5.97, "[1-10]": 12.66}, "highest_hop": 4, "migration_barrier_eV": {"r²SCAN": 2.48, "PBEsol": 2.16, "RPBE": 2.16}}}], "result": {"in the perfect crystal": {"migration_barrier_eV": {"r²SCAN": 1.97, "PBEsol": 1.8, "RPBE": 1.64}}, "along [001]": {"migration_barrier_eV": {"r²SCAN": 2.48, "PBEsol": 2.16, "RPBE": 2.16}}, "along [1-10]": {"migration_barrier_eV": {"r²SCAN": 2.48, "PBEsol": 2.16, "RPBE": 2.16}}, "segregation_energy_eV_negative_if_bound": {"r²SCAN": -1.42, "PBEsol": -1.25, "RPBE": -1.39}, "easiest_top_over_the_lowest_state_in_the_perfect_crystal_eV": {"r²SCAN": 1.07, "PBEsol": 0.91, "RPBE": 0.77}, "easiest_direction_less_the_perfect_crystal_eV": {"r²SCAN": 0.51, "PBEsol": 0.36, "RPBE": 0.52}, "agreement": "The methods agree on the sign. In r²SCAN, PBEsol and RPBE the migration barrier is higher along the interface. They span 0.16 eV, or 31% of the largest.", "with_the_segregation_energy_counted": {"about": "That difference plus the segregation energy is the change in the activation energy of the flux that this defect carries, while it's dilute and in equilibrium with the perfect crystal. A strongly bound one soon fills its sites, and then gains less. Another defect may carry more.", "easiest_direction_less_the_perfect_crystal_eV": {"r²SCAN": -0.91, "PBEsol": -0.89, "RPBE": -0.87}, "agreement": "The methods agree on the sign. In r²SCAN, PBEsol and RPBE that flux has a lower activation energy along the interface. They span 0.04 eV, or 4% of the largest."}, "log10_rates": {"about": "The common logarithm of (kT/h) exp(−E/kT), per second, with that migration barrier as E. The prefactor is assumed, and entropies and correlation are left out, so it may be off by a few powers of ten. It's for a defect that is already there.", "at_100_C": {"easiest direction": {"r²SCAN": -20.6, "PBEsol": -16.3, "RPBE": -16.3, "spread": 4.3}, "perfect crystal": {"r²SCAN": -13.7, "PBEsol": -11.4, "RPBE": -9.3, "spread": 4.4}}, "at_400_C": {"easiest direction": {"r²SCAN": -5.4, "PBEsol": -3.0, "RPBE": -3.0, "spread": 2.4}, "perfect crystal": {"r²SCAN": -1.6, "PBEsol": -0.3, "RPBE": 0.9, "spread": 2.5}}}}, "structures": {"of": "N as an interstitial, at the interface, relaxed in r²SCAN", "cell_A": [[-8.9482, 8.4365, 0.0], [-5.9655, -12.6547, 0.0], [-0.5415, -0.1772, 22.9711]], "interface_at_z_A": 11.49, "symbols": "Ru Al Ru Al Ru Al Ru Al Ru Al Ru Al Ru Al Ru Al Ru Al Ru Al Ru Al Ru Al Ru Al Si Si Si Si Si Si Si Si Si Si Si Si Si Si Si Si Si Si Si Si C C C C C C C C C C C C C C C C C C C C Ru Al Ru Al Ru Al Ru Al Ru Al Ru Al Ru Al Ru Al Ru Al Ru Al Ru Al Ru Al Ru Al Ru Al Ru Al Ru Al Ru Al Ru Al Ru Al Ru Al Ru Al Ru Al Ru Al Ru Al Ru Al Ru Al Ru Al Ru Al Ru Al Ru Al Ru Al Ru Al Ru Al Ru Al Ru Al Ru Al Ru Al Ru Al Ru Al Ru Al Ru Al Ru Al Ru Al Ru Al Ru Al Ru Al Ru Al Ru Al Ru Al Ru Al Ru Al Ru Al Al Al Al Al Al Al Al Al Al Al Al Al Al Ru Ru Ru Ru Ru Ru Ru Ru Ru Ru Ru Ru Ru Si Si Si Si Si Si Si Si Si Si Si Si Si Si Si Si Si Si Si Si C C C C C C C C C C C C C C C C C C C C Si Si Si Si Si Si Si Si Si Si Si Si Si Si Si Si Si Si Si Si C C C C C C C C C C C C C C C C C C C C Si Si Si Si Si Si Si Si Si Si Si Si Si Si Si Si Si Si Si Si C C C C C C C C C C C C C C C C C C C C N", "lowest_form_A": [[2.56, -0.13, 22.76], [4.0, 2.0, 22.81], [2.34, 4.07, 22.87], [3.91, 6.07, 22.73], [5.43, -4.34, 22.7], [6.94, -2.29, 22.86], [5.54, -0.12, 22.68], [7.03, 1.98, 22.83], [5.48, 4.14, 22.74], [7.07, 6.16, 22.79], [5.53, 8.17, 22.89], [6.97, 10.38, 22.79], [8.44, -4.4, 22.74], [9.92, -2.25, 22.89], [8.53, -0.26, 22.64], [9.95, 1.86, 22.8], [8.54, 4.11, 22.5], [10.06, 6.24, 22.85], [8.48, 8.36, 22.82], [3.98, -2.22, 22.8], [11.59, -0.19, 22.7], [12.89, 1.96, 22.82], [11.43, 4.07, 22.62], [7.03, -6.48, 22.89], [-0.46, -0.21, 22.61], [0.99, 1.92, 22.87], [4.41, 6.72, 20.15], [10.4, -2.6, 20.2], [5.14, 9.6, 20.2], [11.1, 0.33, 20.18], [8.13, -0.46, 20.19], [-0.07, -0.06, 20.18], [11.87, 3.26, 20.25], [8.86, 2.47, 20.21], [5.89, 1.64, 20.21], [9.65, -5.54, 20.23], [6.62, -6.36, 20.2], [9.64, 5.47, 20.21], [6.62, 4.6, 20.21], [3.66, 3.75, 20.2], [7.4, -3.44, 20.25], [4.38, -4.24, 20.2], [7.38, 7.55, 20.23], [5.14, -1.35, 20.23], [2.13, -2.16, 20.19], [2.94, 0.76, 20.23], [11.64, -1.34, 20.79], [8.68, -2.14, 20.94], [12.36, 1.54, 20.82], [9.38, 0.8, 20.83], [6.4, -0.06, 20.77], [13.06, 4.59, 20.89], [10.1, 3.76, 20.86], [7.15, 2.91, 20.88], [4.17, 2.05, 20.76], [7.91, -5.15, 20.81], [10.87, 6.75, 20.86], [7.9, 5.81, 20.84], [4.9, 5.03, 20.8], [1.95, 4.15, 20.78], [5.67, -3.04, 20.84], [8.62, 8.82, 20.77], [5.66, 7.93, 20.79], [3.4, -0.95, 20.83], [6.34, 10.91, 20.83], [1.18, 1.15, 20.88], [3.04, 2.16, 1.89], [4.58, 4.24, 1.9], [3.04, 6.32, 1.9], [4.45, 8.47, 1.95], [6.01, -2.05, 1.89], [7.54, 0.03, 1.83], [6.04, 2.13, 1.86], [7.53, 4.24, 1.86], [6.01, 6.4, 1.82], [7.56, 8.46, 1.98], [6.02, 10.54, 1.83], [1.55, 0.01, 1.9], [8.99, -2.09, 1.93], [10.52, 0.01, 1.83], [9.03, 2.13, 1.83], [10.49, 4.24, 1.85], [9.03, 6.34, 1.85], [4.59, -4.19, 1.9], [3.05, -2.09, 1.89], [4.51, 0.05, 1.91], [11.97, 2.15, 1.86], [13.51, 4.22, 1.88], [12.02, 6.31, 1.9], [7.49, -4.19, 1.86], [9.0, -6.33, 1.91], [10.43, -4.2, 1.98], [3.04, 4.24, 4.01], [4.53, 6.35, 4.0], [11.95, 0.02, 3.99], [13.47, 2.12, 3.99], [6.03, 0.03, 3.96], [7.52, 2.13, 3.98], [6.03, 4.25, 3.97], [7.49, 6.35, 3.96], [6.0, 8.45, 3.99], [7.49, 10.55, 3.98], [0.05, 0.0, 3.99], [1.54, 2.13, 4.03], [9.01, 0.02, 3.95], [10.5, 2.13, 4.0], [9.01, 4.23, 3.95], [10.5, 6.34, 3.99], [9.02, 8.45, 3.99], [4.53, -2.09, 4.0], [3.02, 0.02, 3.99], [4.52, 2.13, 3.99], [11.99, 4.23, 3.98], [7.53, -6.33, 4.03], [6.04, -4.21, 3.98], [7.5, -2.09, 4.01], [8.97, -4.21, 4.02], [10.49, -2.1, 4.03], [3.03, 6.35, 6.13], [4.5, 8.45, 6.09], [11.99, 2.12, 6.14], [13.47, 4.22, 6.11], [6.0, 2.12, 6.08], [7.51, 4.23, 6.06], [6.0, 6.35, 6.1], [7.49, 8.45, 6.04], [6.0, 10.55, 6.12], [1.52, 0.02, 6.1], [8.99, -6.32, 6.16], [10.47, -4.2, 6.11], [9.01, 2.11, 6.09], [10.49, 4.22, 6.07], [8.98, 6.34, 6.06], [4.53, -4.21, 6.06], [3.02, -2.08, 6.08], [4.53, 0.02, 6.04], [3.02, 2.13, 6.13], [4.52, 4.24, 6.09], [11.99, 6.32, 6.1], [7.51, -4.22, 6.11], [6.03, -2.1, 6.1], [7.51, 0.02, 6.05], [8.99, -2.1, 6.14], [10.48, 0.01, 6.1], [11.99, 0.02, 8.25], [13.47, 2.12, 8.33], [11.95, 4.18, 8.23], [7.47, -6.34, 8.25], [6.01, 4.24, 8.17], [7.5, 6.34, 8.16], [6.01, 8.47, 8.19], [7.5, 10.62, 8.22], [0.02, -0.01, 8.24], [1.55, 2.14, 8.27], [8.98, -4.18, 8.25], [10.47, -2.1, 8.28], [9.02, 4.21, 8.16], [10.44, 6.34, 8.1], [8.96, 8.48, 8.13], [4.54, -2.1, 8.14], [3.05, 0.03, 8.15], [4.5, 2.15, 8.21], [3.0, 4.28, 8.22], [4.52, 6.34, 8.26], [6.0, -4.22, 8.17], [7.47, -2.12, 8.28], [6.0, 0.0, 8.12], [7.5, 2.11, 8.13], [8.96, -0.04, 8.19], [10.49, 2.07, 8.23], [13.37, 4.26, 10.25], [7.43, -4.3, 10.2], [7.5, 8.74, 10.11], [1.64, 0.09, 10.17], [10.45, -4.24, 10.27], [10.41, -0.03, 10.15], [4.44, -4.22, 10.11], [4.58, 0.13, 10.18], [4.47, 4.22, 10.21], [4.62, 8.39, 10.19], [7.37, -0.01, 10.18], [7.59, 4.14, 10.18], [10.44, 4.05, 10.29], [12.02, 1.9, 10.85], [11.83, 6.3, 10.36], [6.06, 6.16, 10.4], [6.06, 10.8, 10.77], [8.99, -6.35, 10.38], [8.82, -2.08, 10.82], [9.06, 6.24, 10.3], [3.11, -2.04, 10.35], [3.07, 2.14, 10.44], [2.95, 6.36, 10.58], [5.84, -2.1, 10.37], [6.04, 2.13, 10.27], [8.93, 2.05, 10.27], [9.56, -5.55, 12.58], [6.63, -6.32, 12.59], [10.43, -2.6, 12.59], [7.35, -3.35, 12.66], [4.39, -4.23, 12.71], [11.08, 0.44, 12.65], [8.14, -0.4, 12.67], [5.18, -1.28, 12.58], [2.21, -2.15, 12.57], [11.81, 3.44, 12.7], [8.86, 2.56, 12.58], [5.89, 1.69, 12.61], [2.93, 0.92, 12.62], [-0.08, 0.03, 12.62], [9.56, 5.55, 12.63], [6.59, 4.7, 12.67], [3.6, 3.64, 12.64], [7.4, 7.53, 12.86], [4.52, 6.62, 12.51], [5.13, 9.65, 12.65], [7.85, -5.05, 13.29], [10.86, 6.74, 13.33], [8.66, -2.12, 13.2], [5.63, -2.97, 13.31], [8.63, 8.84, 13.34], [9.38, 0.85, 13.29], [6.41, -0.01, 13.28], [3.42, -0.83, 13.21], [6.41, 10.94, 13.17], [10.09, 3.84, 13.29], [7.14, 2.98, 13.28], [4.2, 2.05, 13.4], [1.17, 1.23, 13.31], [13.1, 4.64, 13.29], [7.86, 5.86, 13.44], [4.84, 4.96, 13.3], [1.88, 4.15, 13.27], [5.63, 7.98, 13.29], [11.66, -1.28, 13.14], [12.35, 1.7, 13.21], [1.9, 4.16, 15.16], [7.86, -5.08, 15.17], [11.63, -1.32, 15.1], [8.64, -2.15, 15.15], [5.64, -2.98, 15.2], [12.33, 1.67, 15.16], [9.37, 0.83, 15.17], [6.39, -0.02, 15.17], [3.41, -0.86, 15.14], [13.1, 4.63, 15.18], [10.1, 3.8, 15.18], [7.13, 2.94, 15.17], [4.16, 2.07, 15.23], [1.16, 1.23, 15.18], [10.86, 6.73, 15.21], [7.87, 5.86, 15.25], [4.88, 5.0, 15.17], [8.64, 8.84, 15.21], [5.62, 7.97, 15.17], [6.39, 10.93, 15.13], [9.12, -3.83, 15.79], [6.15, -4.66, 15.83], [9.89, -0.88, 15.74], [6.91, -1.72, 15.78], [3.91, -2.55, 15.8], [10.61, 2.09, 15.78], [7.64, 1.24, 15.8], [4.66, 0.37, 15.82], [1.66, -0.47, 15.77], [11.37, 5.03, 15.82], [8.38, 4.18, 15.85], [5.41, 3.34, 15.83], [2.41, 2.48, 15.81], [8.38, -6.77, 15.8], [9.13, 7.14, 15.84], [6.12, 6.28, 15.81], [3.14, 5.44, 15.77], [6.88, 9.24, 15.78], [3.88, 8.41, 15.75], [13.6, 2.91, 15.76], [3.15, 5.43, 17.66], [9.13, -3.84, 17.7], [3.89, 8.39, 17.66], [9.88, -0.9, 17.65], [6.9, -1.73, 17.69], [13.59, 2.9, 17.68], [10.61, 2.07, 17.68], [7.64, 1.23, 17.68], [4.65, 0.37, 17.71], [8.38, -6.78, 17.68], [11.36, 5.03, 17.71], [8.38, 4.18, 17.72], [5.4, 3.34, 17.7], [2.42, 2.48, 17.69], [6.14, -4.66, 17.72], [9.13, 7.14, 17.71], [6.13, 6.28, 17.69], [3.9, -2.56, 17.69], [6.88, 9.23, 17.68], [1.66, -0.47, 17.67], [10.37, -2.58, 18.3], [7.41, -3.41, 18.34], [11.11, 0.37, 18.28], [8.15, -0.47, 18.29], [5.16, -1.32, 18.33], [11.86, 3.32, 18.34], [8.88, 2.49, 18.32], [5.91, 1.64, 18.32], [2.9, 0.78, 18.31], [6.64, -6.37, 18.32], [9.64, 5.45, 18.33], [6.64, 4.59, 18.33], [3.67, 3.75, 18.29], [9.63, -5.55, 18.32], [4.41, -4.25, 18.31], [7.39, 7.53, 18.31], [4.39, 6.7, 18.27], [2.15, -2.16, 18.3], [5.14, 9.64, 18.29], [-0.08, -0.04, 18.29], [7.54, 7.32, 11.19]], "top_of_the_easiest_route_A": [[2.56, -0.13, 22.76], [4.0, 2.0, 22.81], [2.34, 4.07, 22.87], [3.91, 6.07, 22.73], [5.43, -4.34, 22.7], [6.94, -2.29, 22.86], [5.54, -0.12, 22.68], [7.03, 1.98, 22.83], [5.48, 4.14, 22.74], [7.07, 6.16, 22.79], [5.53, 8.17, 22.89], [6.97, 10.38, 22.79], [8.44, -4.4, 22.74], [9.92, -2.25, 22.89], [8.53, -0.26, 22.64], [9.95, 1.86, 22.8], [8.54, 4.11, 22.5], [10.06, 6.24, 22.85], [8.48, 8.36, 22.82], [3.98, -2.22, 22.8], [11.59, -0.19, 22.7], [12.89, 1.96, 22.82], [11.43, 4.07, 22.62], [7.03, -6.48, 22.89], [-0.46, -0.21, 22.61], [0.99, 1.92, 22.87], [4.41, 6.72, 20.15], [10.4, -2.6, 20.2], [5.14, 9.6, 20.2], [11.1, 0.33, 20.18], [8.13, -0.46, 20.19], [-0.07, -0.06, 20.18], [11.87, 3.26, 20.25], [8.86, 2.47, 20.21], [5.89, 1.64, 20.21], [9.65, -5.54, 20.23], [6.62, -6.36, 20.2], [9.64, 5.47, 20.21], [6.62, 4.6, 20.21], [3.66, 3.75, 20.2], [7.4, -3.44, 20.25], [4.38, -4.24, 20.2], [7.38, 7.55, 20.23], [5.14, -1.35, 20.23], [2.13, -2.16, 20.19], [2.94, 0.76, 20.23], [11.64, -1.34, 20.79], [8.68, -2.14, 20.94], [12.36, 1.54, 20.82], [9.38, 0.8, 20.83], [6.4, -0.06, 20.77], [13.06, 4.59, 20.89], [10.1, 3.76, 20.86], [7.15, 2.91, 20.88], [4.17, 2.05, 20.76], [7.91, -5.15, 20.81], [10.87, 6.75, 20.86], [7.9, 5.81, 20.84], [4.9, 5.03, 20.8], [1.95, 4.15, 20.78], [5.67, -3.04, 20.84], [8.62, 8.82, 20.77], [5.66, 7.93, 20.79], [3.4, -0.95, 20.83], [6.34, 10.91, 20.83], [1.18, 1.15, 20.88], [3.05, 2.16, 1.88], [4.6, 4.24, 1.9], [3.06, 6.33, 1.89], [4.48, 8.48, 1.94], [6.02, -2.05, 1.88], [7.56, 0.04, 1.82], [6.06, 2.14, 1.85], [7.55, 4.25, 1.85], [6.03, 6.4, 1.82], [7.58, 8.47, 1.98], [6.04, 10.54, 1.83], [1.56, 0.02, 1.89], [9.01, -2.08, 1.92], [10.54, 0.02, 1.82], [9.05, 2.14, 1.83], [10.51, 4.24, 1.84], [9.05, 6.35, 1.85], [4.6, -4.19, 1.9], [3.06, -2.08, 1.89], [4.52, 0.05, 1.9], [11.99, 2.16, 1.86], [13.53, 4.22, 1.88], [12.03, 6.32, 1.9], [7.51, -4.19, 1.85], [9.02, -6.32, 1.9], [10.45, -4.2, 1.97], [3.08, 4.26, 3.99], [4.58, 6.36, 3.99], [12.01, 0.03, 3.98], [13.51, 2.14, 3.99], [6.06, 0.05, 3.94], [7.55, 2.15, 3.96], [6.07, 4.26, 3.96], [7.53, 6.36, 3.97], [6.04, 8.47, 3.99], [7.52, 10.56, 3.98], [0.09, 0.02, 3.98], [1.58, 2.14, 4.02], [9.05, 0.04, 3.94], [10.55, 2.15, 3.98], [9.04, 4.25, 3.95], [10.53, 6.35, 4.0], [9.05, 8.46, 3.99], [4.55, -2.08, 3.98], [3.05, 0.03, 3.98], [4.56, 2.15, 3.98], [12.03, 4.24, 3.98], [7.56, -6.31, 4.02], [6.07, -4.2, 3.97], [7.53, -2.07, 3.98], [9.01, -4.2, 4.0], [10.55, -2.08, 4.0], [3.11, 6.38, 6.1], [4.58, 8.48, 6.1], [12.06, 2.14, 6.13], [13.53, 4.25, 6.1], [6.05, 2.15, 6.07], [7.56, 4.26, 6.06], [6.06, 6.38, 6.14], [7.55, 8.46, 6.07], [6.06, 10.57, 6.14], [1.57, 0.04, 6.1], [9.06, -6.3, 6.13], [10.56, -4.18, 6.07], [9.07, 2.15, 6.06], [10.55, 4.25, 6.06], [9.03, 6.36, 6.08], [4.57, -4.19, 6.06], [3.04, -2.07, 6.07], [4.57, 0.04, 6.02], [3.09, 2.15, 6.13], [4.59, 4.26, 6.08], [12.04, 6.34, 6.1], [7.55, -4.2, 6.08], [6.06, -2.07, 6.04], [7.56, 0.04, 6.0], [9.06, -2.08, 6.06], [10.57, 0.04, 6.06], [12.08, 0.06, 8.23], [13.55, 2.15, 8.34], [12.03, 4.21, 8.23], [7.56, -6.32, 8.2], [6.09, 4.27, 8.19], [7.58, 6.37, 8.24], [6.1, 8.5, 8.23], [7.57, 10.61, 8.29], [0.1, 0.01, 8.24], [1.64, 2.16, 8.25], [9.08, -4.17, 8.15], [10.59, -2.07, 8.16], [9.1, 4.24, 8.14], [10.52, 6.37, 8.1], [9.03, 8.49, 8.16], [4.55, -2.07, 8.07], [3.11, 0.05, 8.15], [4.59, 2.18, 8.24], [3.11, 4.3, 8.2], [4.6, 6.38, 8.3], [6.08, -4.15, 8.15], [7.56, -2.08, 8.1], [6.06, 0.04, 8.08], [7.56, 2.15, 8.09], [9.05, 0.0, 8.08], [10.56, 2.11, 8.2], [13.47, 4.29, 10.25], [7.59, -4.32, 10.11], [7.61, 8.5, 10.21], [1.72, 0.11, 10.18], [10.54, -4.2, 10.23], [10.46, 0.02, 10.09], [4.58, -4.15, 10.13], [4.65, 0.15, 10.16], [4.58, 4.29, 10.22], [4.7, 8.42, 10.21], [7.52, 0.08, 10.04], [7.69, 4.28, 10.18], [10.53, 4.11, 10.26], [12.06, 1.91, 10.85], [11.97, 6.36, 10.3], [6.2, 6.3, 10.51], [6.14, 10.79, 10.8], [9.08, -6.29, 10.33], [9.04, -2.1, 10.35], [9.24, 6.33, 10.32], [3.2, -2.07, 10.36], [3.14, 2.18, 10.44], [3.03, 6.43, 10.5], [6.0, -2.0, 10.26], [6.16, 2.15, 10.32], [8.99, 2.11, 10.23], [9.52, -5.53, 12.58], [6.58, -6.3, 12.6], [10.25, -2.57, 12.62], [7.35, -3.24, 12.91], [4.33, -4.29, 12.7], [11.02, 0.41, 12.64], [8.05, -0.62, 12.81], [5.08, -1.33, 12.6], [2.16, -2.18, 12.55], [11.77, 3.43, 12.7], [8.8, 2.51, 12.56], [5.84, 1.64, 12.64], [2.88, 0.91, 12.62], [-0.12, 0.01, 12.63], [9.53, 5.53, 12.62], [6.55, 4.69, 12.64], [3.56, 3.64, 12.63], [7.27, 7.46, 12.61], [4.42, 6.63, 12.52], [5.07, 9.64, 12.66], [7.82, -5.03, 13.28], [10.82, 6.71, 13.36], [8.68, -2.17, 13.59], [5.56, -2.99, 13.36], [8.54, 8.78, 13.26], [9.29, 0.77, 13.25], [6.33, -0.06, 13.31], [3.35, -0.85, 13.22], [6.36, 10.92, 13.17], [10.04, 3.8, 13.28], [7.09, 2.95, 13.25], [4.15, 2.04, 13.4], [1.12, 1.23, 13.3], [13.06, 4.64, 13.28], [7.83, 5.86, 13.38], [4.8, 4.96, 13.29], [1.84, 4.16, 13.26], [5.56, 7.96, 13.28], [11.58, -1.3, 13.16], [12.29, 1.68, 13.2], [1.86, 4.16, 15.16], [7.84, -5.08, 15.2], [11.57, -1.32, 15.12], [8.63, -2.16, 15.37], [5.58, -2.99, 15.24], [12.29, 1.66, 15.16], [9.32, 0.8, 15.17], [6.34, -0.05, 15.2], [3.36, -0.88, 15.14], [13.06, 4.62, 15.17], [10.06, 3.78, 15.16], [7.09, 2.93, 15.16], [4.12, 2.06, 15.23], [1.13, 1.23, 15.17], [10.83, 6.72, 15.22], [7.84, 5.87, 15.21], [4.84, 4.99, 15.16], [8.57, 8.8, 15.16], [5.58, 7.96, 15.16], [6.35, 10.91, 15.13], [9.1, -3.88, 15.88], [6.11, -4.68, 15.85], [9.88, -0.87, 15.84], [6.85, -1.74, 15.86], [3.84, -2.57, 15.8], [10.57, 2.08, 15.77], [7.6, 1.22, 15.79], [4.61, 0.35, 15.83], [1.62, -0.48, 15.76], [11.33, 5.01, 15.82], [8.34, 4.17, 15.82], [5.37, 3.32, 15.82], [2.38, 2.48, 15.81], [8.34, -6.78, 15.8], [9.09, 7.13, 15.82], [6.09, 6.28, 15.79], [3.11, 5.43, 15.77], [6.84, 9.23, 15.77], [3.85, 8.4, 15.75], [13.56, 2.9, 15.75], [3.13, 5.43, 17.66], [9.12, -3.87, 17.74], [3.87, 8.39, 17.66], [9.87, -0.88, 17.7], [6.86, -1.74, 17.73], [13.57, 2.89, 17.68], [10.59, 2.06, 17.68], [7.61, 1.22, 17.68], [4.62, 0.36, 17.71], [8.36, -6.79, 17.69], [11.34, 5.02, 17.7], [8.36, 4.18, 17.7], [5.38, 3.33, 17.69], [2.4, 2.48, 17.7], [6.12, -4.67, 17.72], [9.1, 7.14, 17.7], [6.12, 6.27, 17.68], [3.86, -2.58, 17.69], [6.85, 9.22, 17.68], [1.64, -0.48, 17.67], [10.36, -2.58, 18.32], [7.39, -3.42, 18.36], [11.1, 0.38, 18.3], [8.13, -0.48, 18.31], [5.12, -1.33, 18.34], [11.84, 3.32, 18.33], [8.87, 2.48, 18.32], [5.89, 1.64, 18.31], [2.88, 0.77, 18.32], [6.63, -6.38, 18.33], [9.62, 5.45, 18.32], [6.63, 4.59, 18.32], [3.65, 3.74, 18.29], [9.62, -5.57, 18.34], [4.38, -4.26, 18.31], [7.37, 7.53, 18.31], [4.38, 6.69, 18.27], [2.12, -2.16, 18.3], [5.12, 9.64, 18.29], [-0.11, -0.05, 18.29], [7.45, -1.98, 11.57]]}, "run_times": ["search for forms and paths on the learned potential PET-MAD (317 atoms): 15,748 s on 16 vCPUs (AMD EPYC).", "r²SCAN relaxations of forms, paths and saddles in the DFT code, 13 runs (317 atoms): 18 to 170 s each on one H100.", "force constants on the learned potential PET-MAD, from which DFT's optimiser starts, 11 runs (317 atoms): 103 to 754 s each on 8 vCPUs (AMD EPYC, Intel Xeon).", "search for forms and paths on the learned potential PET-MAD, 11 runs (129 to 317 atoms): 3 to 6,342 s each on 8 vCPUs (AMD EPYC, Intel Xeon).", "r²SCAN single point, with a search for lower electronic states, in the DFT code, 18 runs (129 to 317 atoms): 36 to 140 s each on one H100.", "PBEsol stresses of the perfect crystal, for its lattice, in the DFT code (2 atoms): 5 s on 16 vCPUs (AMD EPYC).", "PBEsol single point, with a search for lower electronic states, in the DFT code, 7 runs (129 to 317 atoms): 23 to 41 s each on one H100.", "RPBE stresses of the perfect crystal, for its lattice, in the DFT code (2 atoms): 5 s on 16 vCPUs (AMD EPYC).", "RPBE single point, with a search for lower electronic states, in the DFT code, 7 runs (129 to 317 atoms): 29 to 40 s each on one H100.", "r²SCAN relaxations of forms, paths and saddles in the DFT code, 3 runs (129 atoms): 286 to 385 s each on 8 vCPUs (AMD EPYC, Intel Xeon).", "r²SCAN single point, with a search for lower electronic states, in the DFT code (128 atoms): 307 s on 16 vCPUs (AMD EPYC).", "PBEsol single point, with a search for lower electronic states, in the DFT code (128 atoms): 22 s on one H200.", "RPBE single point, with a search for lower electronic states, in the DFT code (128 atoms): 21 s on one H200."]}